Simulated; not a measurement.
{"series": "Pairs of an interstitial Cu with a defect on a site of Si in silicon, at the charge 0", "what_changes": "the partner", "about": "These values are gathered from the members' own records, and the series may have further members that aren't given here. A pair of members is compared in the methods that have both. The methods disagree on it if two put it in opposite orders, each by more than any stated margin, and it's otherwise too close to tell if one is within that margin. Signs are counted likewise. A percentage is null where the mean size is within the margin. Agreement between methods doesn't show that they're right.", "quantities": [{"quantity": "the relaxation volume, in Å³", "methods_and_checks": ["Plane-wave PAW DFT, from supercells' stresses, with each method on its own lattice. Against measurements, and as a share of their mean size, HSE06 missed the volumes of 12 dopants in Si, Ge, GaAs and diamond by 20% on average, the pressure shifts of 16 levels in Si, Ge, GaAs and InP by 19%, and the traceless dipoles of 6 defects in Si and diamond by 26%, with every clear sign right. Most of those levels' shifts are largely the band's own. No other host was checked, and so no oxide or nitride."], "members": [{"member": "Al on a site of Si", "HSE06": 10.4, "DD-r²SCAN": 9.7, "r²SCAN": 9.5}, {"member": "B on a site of Si", "HSE06": -10.4, "DD-r²SCAN": -10.7, "r²SCAN": -10.8}, {"member": "Ga on a site of Si", "HSE06": 8.8, "DD-r²SCAN": 7.6, "r²SCAN": 7.4}, {"member": "In on a site of Si", "HSE06": 17.3, "DD-r²SCAN": 16.5, "r²SCAN": 16.5}, {"member": "Zn on a site of Si", "HSE06": 8.5, "DD-r²SCAN": 7.1, "r²SCAN": 6.6}], "agreement": {"margin": 0.7, "all methods": {"on_each_member's_sign": {"agree": 5, "disagree": 0}, "on_each_pair's_order": {"agree": 9, "disagree": 0, "too_close_to_tell": 1}}, "DD-r²SCAN against HSE06": {"on_each_member's_sign": {"agree": 5, "disagree": 0}, "on_each_pair's_order": {"agree": 9, "disagree": 0, "too_close_to_tell": 1}, "mean_difference": -0.88, "mean_absolute_difference_as_percent_of_the_mean_size": 7.9, "mean_absolute_difference_in_changes_between_members_as_percent_of_their_mean_size": 4.7}, "r²SCAN against HSE06": {"on_each_member's_sign": {"agree": 5, "disagree": 0}, "on_each_pair's_order": {"agree": 9, "disagree": 0, "too_close_to_tell": 1}, "mean_difference": -1.08, "mean_absolute_difference_as_percent_of_the_mean_size": 9.7, "mean_absolute_difference_in_changes_between_members_as_percent_of_their_mean_size": 6.3}}}]}